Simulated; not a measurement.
{"material": "P2₁/m MoTe₂(001) on P3₁21 Se(10-10)", "family": "metals on semiconductors and insulators", "design": {"substrate": "Se", "film": "MoTe2 P2_1/m", "fit": 1}, "method": "One abrupt interface between two stoichiometric slabs in vacuum, at 0 K, with the film strained to the substrate. Indices are on the axes of each space group's standard setting. Each crystal was relaxed beforehand in r²SCAN+rVV10 in VASP. The learned potential PET-MAD ranked its faces and endings, and with D3 chose the arrangement, and but for magnetic metals and some other magnets set the film's thinning and inner displacements and each slab's far face, which DFT holds as they are. r²SCAN+rVV10 in our DFT code (PAW, 480 eV, dipole correction) relaxed up to 6 Å on each side of the interface, and the same atoms of each slab alone, for up to three pairs of endings. The values are those of the pair with the highest work of separation less the cost of its two cuts, which is the potential's less what the bare slabs gain in DFT. Band edges are those of the unstrained bulk crystals in HSE06, plus any spin–orbit shift from r²SCAN in VASP, lined up by the atoms' potentials in each slab's middle, and followed to the interface along any field there.", "check_against_measurements": {"summary": "The barriers were compared with published measurements on 249 pairs, whatever face was measured and with a pair's two barriers related by its measured gap, and were 0.45 eV off for electrons and 0.53 for holes (root mean square), with the largest misses on wide gaps. Their differences between two substrates under one metal beat predicting none, though for electrons only narrowly without the gaps of over 5 eV, but those between two metals on one substrate didn't: they were 0.44 eV off against 0.38, though 70% of those measured at 0.2 eV or more had the right sign. The works were compared with those of 62 pairs, mostly from liquid drops on ceramics or glass and then raised by 28% (the median by which the solid metals' calculated surface energies exceed their liquids' measured surface tensions), and were 0.76 J/m² too high on average, most of all on nitrides, SiC and diamond, and their differences were worse than predicting none (1.04 against 0.54 J/m²). The dipole is unchecked. Where two metals' barriers were calculated to differ by 0.65 eV or more, the measured difference was typically a third of that, so a ranking of metals is the calculation's, and may not hold in real contacts. The 25 electron barriers that were calculated at 0.6 eV or less, with 1.5 eV or more for holes, were 0.5 eV too low on average. About a fifth of the library was added after this comparison: most of its magnets, ordered alloys and semimetals, every crystal of over 24 atoms, and those with Pr, Nd or a noble gas. Eleven electron barriers with those metals, seven of them Cr's, were then 0.77 eV off, or 0.43 without Cr on BN, which was 2.2 eV too low. Three more were stopped unfinished.", "properties": {"electron barrier": {"bar": "missed, with an error in a change of substrate of 0.63 eV, against a bar of 0.40 and 1.31 for predicting no change", "least_change_taken_as_resolved": "0.65 eV"}, "hole barrier": {"bar": "missed, with an error in a change of substrate of 0.80 eV, against a bar of 0.40 and 1.71 for predicting no change", "least_change_taken_as_resolved": "0.8 eV"}}, "failed": {"a barrier's change between two metals on one substrate": "an error of 0.44 eV, against a bar of 0.40 and 0.38 for predicting no change", "work of separation": "an error in a change of 1.04 J/m², against a bar of 0.45 and 0.54 for predicting no change"}}, "known_limit": "Against measurements of liquid metals on crystals with a gap, this method's works of separation did worse than predicting no change. They are those of ideal, clean faces, and can be many times the measured ones, above all on diamond, SiC and nitrides.", "warnings": ["Nothing tests how far the two crystals would react in time, or whether this interface could be grown. Other faces, endings or oxygen contents can give very different values."], "caution": "Some of these results are doubtful; see the notes after them.", "substrate": {"formula": "Se", "space_group": "P3_121", "lattice_lengths_A": [4.312, 4.312, 5.031], "face": "(10-10)", "cells_in_the_ending": 1, "outer_planes_before_relaxing": "Se, Se at 0.9 Å, Se at 1.7 Å", "hse06_gap_eV": 1.57, "r2scan_rvv10_gap_without_spin_orbit_coupling_eV": 1.09, "spin_orbit_coupling_included": true, "bare_ionisation_energy_eV": 5.42, "bare_electron_affinity_eV": 3.85}, "film": {"formula": "MoTe2", "space_group": "P2_1/m", "lattice_lengths_A": [6.331, 3.497, 14.167], "face": "(001)", "cells_in_the_ending": 1, "outer_planes_before_relaxing": "Te, Te at 0.6 Å, Mo₂ at 2.1 Å", "on_the_relaxed_bare_face": "each element's outermost atom lies at a depth of 0.0 Å for Te and 2.0 Å for Mo", "note": "The lattice lengths are the unstrained crystal's, and the bare levels the strained film's.", "bare_work_function_eV": 4.62}, "fit": "6 cells of MoTe₂(001) on 6 of Se(10-10), with [010] along [0001], in 130.2 Å² and 180 atoms; the film is strained by +2.2% and −4.1% in the plane and +1.9% along its normal", "values": {"electron_barrier_eV": 0.84, "hole_barrier_eV": 0.73, "work_of_separation_J_per_m2": 0.26, "shortest_distance_across_A": 3.49, "interface_dipole_eV": -0.07}, "standard_errors": {"electron_barrier_eV": 0.01, "hole_barrier_eV": 0.01, "shortest_distance_across_A": 0.04}, "definitions": {"electron_barrier_eV": "The substrate's conduction edge less the Fermi level.", "hole_barrier_eV": "The Fermi level less the substrate's valence edge.", "work_of_separation_J_per_m2": "The energy to part the interface into two relaxed slabs, with the film still strained.", "shortest_distance_across_A": "The shortest distance between an atom of the substrate and one of the film.", "interface_dipole_eV": "How far joining raises the film's levels against the substrate's, from where a common vacuum level puts them.", "standard_errors": "Rough allowances for tied endings, a field in a slab, charge in r²SCAN's bands or a semimetal's gap on the k-mesh. They aren't statistical, and leave out the method's own error."}, "search": ["the learned potential PET-MAD, with D3's dispersion, relaxed 64 placings of 2 pairs of endings, and has a work of separation of 0.28 J/m² for this one", "Se ends, before relaxing and in one cell of its face, in Se, Se at 0.9 Å, Se at 1.7 Å", "MoTe₂ ends, before relaxing and in one cell of its face, in Te, Te at 0.6 Å, Mo₂ at 2.1 Å"], "other_endings": ["in the same DFT with MoTe₂ ending in another arrangement of the same planes, which ranks 0.00 J/m² behind: electron barrier 0.86 eV, hole barrier 0.72 eV, dipole −0.07 eV and work of separation 0.26 J/m², with a bare work function of 4.63 eV for MoTe₂ and Te–Se nearest across (its joined cell's furthest atom, of Te, moved 0.28 Å)", "another pair of endings ties with the first, in this ranking or in the potential's alone, so its values could have come first"], "bonding": "shortest distance across 3.49 Å (Te–Se, the film's atom first); contacts within 1.17 times their covalent radii and 0.7 Å of both atoms' shortest: none", "structure": {"cell_A": [[0.0, 10.062, 0.0], [-12.936, 0.0, 0.0], [0.0, 0.0, 48.0]], "symbols": "Se Se Se Se Se Se Se Se Se Se Se Se Se Se Se Se Se Se Se Se Se Se Se Se Se Se Se Se Se Se Se Se Se Se Se Se Se Se Se Se Se Se Se Se Se Se Se Se Se Se Se Se Se Se Se Se Se Se Se Se Se Se Se Se Se Se Se Se Se Se Se Se Se Se Se Se Se Se Se Se Se Se Se Se Se Se Se Se Se Se Se Se Se Se Se Se Se Se Se Se Se Se Se Se Se Se Se Se Te Te Mo Mo Te Te Te Te Mo Mo Te Te Te Te Mo Mo Te Te Te Te Mo Mo Te Te Te Te Mo Mo Te Te Te Te Mo Mo Te Te Te Te Mo Mo Te Te Te Te Mo Mo Te Te Te Te Mo Mo Te Te Te Te Mo Mo Te Te Te Te Mo Mo Te Te Te Te Mo Mo Te Te", "substrate_atoms": 108, "positions_from_the_learned_potential_A": [[-6.02, 9.96, 6.59], [-7.44, 1.6, 7.37], [-6.0, 3.26, 8.29], [-8.17, 10.05, 10.47], [-5.29, 1.68, 11.32], [-8.13, 3.35, 12.17], [-5.98, 0.0, 14.2], [-7.45, 1.68, 15.05], [-5.98, 3.35, 15.9], [-8.13, 0.0, 17.93], [-5.29, 1.68, 18.79], [-8.13, 3.35, 19.64], [-5.98, 0.0, 21.67], [-7.42, 1.69, 22.52], [-5.98, 3.37, 23.37], [-8.11, 0.06, 25.42], [-5.26, 1.72, 26.61], [-8.33, 3.39, 27.15], [-6.02, 4.93, 6.59], [-7.44, 6.63, 7.37], [-6.0, 8.29, 8.29], [-8.17, 5.02, 10.47], [-5.29, 6.71, 11.32], [-8.13, 8.39, 12.17], [-5.98, 5.03, 14.2], [-7.45, 6.71, 15.05], [-5.98, 8.39, 15.9], [-8.13, 5.03, 17.93], [-5.29, 6.71, 18.79], [-8.13, 8.39, 19.64], [-5.98, 5.03, 21.67], [-7.41, 6.72, 22.54], [-5.96, 8.4, 23.37], [-8.16, 5.08, 25.49], [-5.28, 6.71, 26.49], [-8.17, 8.48, 27.13], [-1.71, 9.96, 6.59], [-3.13, 1.6, 7.37], [-1.69, 3.26, 8.29], [-3.86, 10.05, 10.47], [-0.98, 1.68, 11.32], [-3.82, 3.35, 12.17], [-1.66, 0.0, 14.2], [-3.14, 1.68, 15.05], [-1.66, 3.35, 15.9], [-3.82, 0.0, 17.93], [-0.98, 1.68, 18.79], [-3.82, 3.35, 19.64], [-1.66, 0.0, 21.67], [-3.12, 1.67, 22.56], [-1.67, 3.36, 23.37], [-3.82, 0.05, 25.73], [-0.89, 1.79, 26.36], [-3.88, 3.43, 27.47], [-1.71, 4.93, 6.59], [-3.13, 6.63, 7.37], [-1.69, 8.29, 8.29], [-3.86, 5.02, 10.47], [-0.98, 6.71, 11.32], [-3.82, 8.39, 12.17], [-1.66, 5.03, 14.2], [-3.14, 6.71, 15.05], [-1.66, 8.39, 15.9], [-3.82, 5.03, 17.93], [-0.98, 6.71, 18.79], [-3.82, 8.39, 19.64], [-1.66, 5.03, 21.67], [-3.13, 6.7, 22.55], [-1.7, 8.39, 23.37], [-3.79, 5.05, 25.72], [-0.91, 6.78, 26.41], [-3.93, 8.42, 27.39], [-10.33, 9.96, 6.59], [-11.75, 1.6, 7.37], [-10.32, 3.26, 8.29], [-12.48, 10.05, 10.47], [-9.61, 1.68, 11.32], [-12.44, 3.35, 12.17], [-10.29, 0.0, 14.2], [-11.76, 1.68, 15.05], [-10.29, 3.35, 15.9], [-12.44, 0.0, 17.93], [-9.61, 1.68, 18.79], [-12.44, 3.35, 19.64], [-10.29, 0.0, 21.67], [-11.75, 1.69, 22.5], [-10.3, 3.37, 23.37], [-12.49, 0.09, 25.38], [-9.66, 1.66, 26.26], [-12.27, 3.44, 27.01], [-10.33, 4.93, 6.59], [-11.75, 6.63, 7.37], [-10.32, 8.29, 8.29], [-12.48, 5.02, 10.47], [-9.61, 6.71, 11.32], [-12.44, 8.39, 12.17], [-10.29, 5.03, 14.2], [-11.76, 6.71, 15.05], [-10.29, 8.39, 15.9], [-12.44, 5.03, 17.93], [-9.61, 6.71, 18.79], [-12.44, 8.39, 19.64], [-10.29, 5.03, 21.67], [-11.76, 6.72, 22.49], [-10.31, 8.4, 23.37], [-12.43, 5.16, 25.38], [-9.6, 6.76, 26.39], [-12.41, 8.52, 27.1], [-11.09, 7.48, 41.41], [-1.39, 9.16, 40.83], [-10.36, 9.16, 39.44], [-12.7, 7.48, 39.25], [-8.74, 7.48, 37.88], [-11.98, 9.15, 37.28], [-8.13, 9.16, 34.34], [-11.32, 7.48, 33.75], [-8.82, 7.47, 32.37], [-0.02, 9.16, 32.2], [-10.45, 9.15, 30.79], [-0.75, 7.48, 30.24], [-4.62, 7.48, 41.41], [-7.86, 9.16, 40.83], [-3.89, 9.16, 39.44], [-6.23, 7.48, 39.25], [-2.27, 7.48, 37.88], [-5.51, 9.15, 37.28], [-1.63, 9.16, 34.38], [-4.87, 7.48, 33.77], [-2.35, 7.48, 32.41], [-6.49, 9.16, 32.19], [-3.97, 9.16, 30.87], [-7.18, 7.47, 30.23], [-11.09, 4.13, 41.41], [-1.39, 5.8, 40.83], [-10.36, 5.8, 39.44], [-12.7, 4.12, 39.25], [-8.74, 4.13, 37.88], [-11.98, 5.8, 37.28], [-8.13, 5.8, 34.35], [-11.32, 4.12, 33.74], [-8.81, 4.13, 32.36], [-0.02, 5.79, 32.2], [-10.44, 5.8, 30.79], [-0.78, 4.13, 30.23], [-4.62, 4.13, 41.41], [-7.86, 5.8, 40.83], [-3.89, 5.8, 39.44], [-6.23, 4.12, 39.25], [-2.27, 4.13, 37.88], [-5.51, 5.8, 37.28], [-1.63, 5.8, 34.38], [-4.87, 4.12, 33.76], [-2.35, 4.13, 32.4], [-6.48, 5.81, 32.22], [-3.97, 5.81, 30.83], [-7.15, 4.14, 30.23], [-11.09, 0.77, 41.41], [-1.39, 2.45, 40.83], [-10.36, 2.45, 39.44], [-12.7, 0.77, 39.25], [-8.74, 0.77, 37.88], [-11.98, 2.45, 37.28], [-8.12, 2.45, 34.34], [-11.32, 0.77, 33.74], [-8.83, 0.77, 32.36], [-0.02, 2.46, 32.19], [-10.44, 2.45, 30.78], [-0.73, 0.77, 30.22], [-4.62, 0.77, 41.41], [-7.86, 2.45, 40.83], [-3.89, 2.45, 39.44], [-6.23, 0.77, 39.25], [-2.27, 0.77, 37.88], [-5.51, 2.45, 37.28], [-1.63, 2.45, 34.37], [-4.87, 0.77, 33.76], [-2.34, 0.77, 32.4], [-6.49, 2.43, 32.19], [-3.97, 2.44, 30.84], [-7.2, 0.77, 30.2]], "relaxed_positions_A": [[-6.02, 9.96, 6.59], [-7.44, 1.6, 7.37], [-6.0, 3.26, 8.29], [-8.17, 10.05, 10.47], [-5.29, 1.68, 11.32], [-8.13, 3.35, 12.17], [-5.98, 0.0, 14.2], [-7.45, 1.68, 15.05], [-5.98, 3.35, 15.9], [-8.13, 0.0, 17.93], [-5.29, 1.68, 18.79], [-8.13, 3.35, 19.64], [-5.98, 0.0, 21.67], [-7.44, 1.69, 22.52], [-5.97, 3.36, 23.37], [-8.12, -0.01, 25.32], [-5.27, 1.69, 26.41], [-8.35, 3.31, 27.07], [-6.02, 4.93, 6.59], [-7.44, 6.63, 7.37], [-6.0, 8.29, 8.29], [-8.17, 5.02, 10.47], [-5.29, 6.71, 11.32], [-8.13, 8.39, 12.17], [-5.98, 5.03, 14.2], [-7.45, 6.71, 15.05], [-5.98, 8.39, 15.9], [-8.13, 5.03, 17.93], [-5.29, 6.71, 18.79], [-8.13, 8.39, 19.64], [-5.98, 5.03, 21.67], [-7.42, 6.72, 22.55], [-5.94, 8.39, 23.37], [-8.17, 5.01, 25.4], [-5.31, 6.66, 26.3], [-8.17, 8.42, 27.04], [-1.71, 9.96, 6.59], [-3.13, 1.6, 7.37], [-1.69, 3.26, 8.29], [-3.86, 10.05, 10.47], [-0.98, 1.68, 11.32], [-3.82, 3.35, 12.17], [-1.66, 0.0, 14.2], [-3.14, 1.68, 15.05], [-1.66, 3.35, 15.9], [-3.82, 0.0, 17.93], [-0.98, 1.68, 18.79], [-3.82, 3.35, 19.64], [-1.66, 0.0, 21.67], [-3.13, 1.67, 22.55], [-1.65, 3.35, 23.37], [-3.81, 0.0, 25.57], [-0.94, 1.72, 26.24], [-3.9, 3.4, 27.3], [-1.71, 4.93, 6.59], [-3.13, 6.63, 7.37], [-1.69, 8.29, 8.29], [-3.86, 5.02, 10.47], [-0.98, 6.71, 11.32], [-3.82, 8.39, 12.17], [-1.66, 5.03, 14.2], [-3.14, 6.71, 15.05], [-1.66, 8.39, 15.9], [-3.82, 5.03, 17.93], [-0.98, 6.71, 18.79], [-3.82, 8.39, 19.64], [-1.66, 5.03, 21.67], [-3.15, 6.69, 22.53], [-1.68, 8.38, 23.37], [-3.79, 5.0, 25.53], [-0.95, 6.73, 26.29], [-3.98, 8.38, 27.25], [-10.33, 9.96, 6.59], [-11.75, 1.6, 7.37], [-10.32, 3.26, 8.29], [-12.48, 10.05, 10.47], [-9.61, 1.68, 11.32], [-12.44, 3.35, 12.17], [-10.29, 0.0, 14.2], [-11.76, 1.68, 15.05], [-10.29, 3.35, 15.9], [-12.44, 0.0, 17.93], [-9.61, 1.68, 18.79], [-12.44, 3.35, 19.64], [-10.29, 0.0, 21.67], [-11.77, 1.68, 22.49], [-10.31, 3.36, 23.36], [-12.49, 0.02, 25.29], [-9.69, 1.6, 26.14], [-12.33, 3.38, 26.93], [-10.33, 4.93, 6.59], [-11.75, 6.63, 7.37], [-10.32, 8.29, 8.29], [-12.48, 5.02, 10.47], [-9.61, 6.71, 11.32], [-12.44, 8.39, 12.17], [-10.29, 5.03, 14.2], [-11.76, 6.71, 15.05], [-10.29, 8.39, 15.9], [-12.44, 5.03, 17.93], [-9.61, 6.71, 18.79], [-12.44, 8.39, 19.64], [-10.29, 5.03, 21.67], [-11.78, 6.72, 22.48], [-10.31, 8.38, 23.36], [-12.44, 5.09, 25.3], [-9.61, 6.71, 26.27], [-12.44, 8.46, 27.02], [-11.08, 7.48, 41.57], [-1.38, 9.16, 40.99], [-10.36, 9.16, 39.6], [-12.69, 7.48, 39.41], [-8.74, 7.48, 38.04], [-11.98, 9.16, 37.44], [-8.16, 9.16, 34.31], [-11.31, 7.49, 33.75], [-8.84, 7.48, 32.33], [0.0, 9.16, 32.2], [-10.46, 9.15, 30.76], [-0.71, 7.47, 30.25], [-4.61, 7.48, 41.57], [-7.85, 9.16, 40.99], [-3.89, 9.16, 39.6], [-6.23, 7.48, 39.41], [-2.27, 7.48, 38.04], [-5.51, 9.16, 37.44], [-1.66, 9.16, 34.35], [-4.85, 7.49, 33.78], [-2.37, 7.48, 32.37], [-6.47, 9.16, 32.19], [-3.98, 9.17, 30.82], [-7.13, 7.47, 30.23], [-11.08, 4.13, 41.57], [-1.38, 5.81, 40.99], [-10.36, 5.81, 39.6], [-12.69, 4.13, 39.41], [-8.74, 4.13, 38.04], [-11.98, 5.8, 37.44], [-8.17, 5.8, 34.32], [-11.31, 4.12, 33.75], [-8.84, 4.13, 32.33], [0.0, 5.8, 32.22], [-10.46, 5.8, 30.76], [-0.73, 4.14, 30.25], [-4.61, 4.13, 41.57], [-7.85, 5.81, 40.99], [-3.89, 5.81, 39.6], [-6.23, 4.13, 39.41], [-2.27, 4.13, 38.04], [-5.51, 5.8, 37.44], [-1.67, 5.8, 34.35], [-4.85, 4.12, 33.77], [-2.38, 4.13, 32.37], [-6.46, 5.81, 32.22], [-3.98, 5.81, 30.79], [-7.12, 4.14, 30.23], [-11.08, 0.77, 41.57], [-1.38, 2.45, 40.99], [-10.36, 2.45, 39.6], [-12.69, 0.77, 39.41], [-8.74, 0.78, 38.04], [-11.98, 2.45, 37.44], [-8.15, 2.45, 34.31], [-11.31, 0.78, 33.75], [-8.84, 0.77, 32.32], [0.0, 2.45, 32.2], [-10.46, 2.46, 30.75], [-0.7, 0.77, 30.22], [-4.61, 0.77, 41.57], [-7.85, 2.45, 40.99], [-3.89, 2.45, 39.6], [-6.23, 0.77, 39.41], [-2.27, 0.78, 38.04], [-5.51, 2.45, 37.44], [-1.66, 2.45, 34.34], [-4.85, 0.77, 33.77], [-2.36, 0.77, 32.37], [-6.47, 2.44, 32.19], [-3.98, 2.44, 30.8], [-7.16, 0.77, 30.2]], "largest_force_eV_per_A": 0.024}, "notes_on_the_results": {"warnings": ["MoTe₂ has few states at its Fermi level, which its faces, strain or doping can therefore move, and it's calculated without spin–orbit coupling."]}, "run_times": ["structure search with the learned potential PET-MAD and D3 (180 atoms): 437 s on 16 vCPUs (AMD EPYC).", "r²SCAN+rVV10 potentials and edges of a bulk crystal in our DFT code (3 atoms): 14 s on 16 vCPUs (Intel Xeon).", "HSE06 band edges of a bulk crystal in our DFT code (3 atoms): 12 s on 16 vCPUs (AMD EPYC).", "r²SCAN+rVV10 relaxation of a slab in our DFT code, 5 runs (72 to 180 atoms): 108 to 1,072 s each on 16 vCPUs (AMD EPYC, Intel Xeon).", "r²SCAN+rVV10 single point of a slab in our DFT code, 2 runs (180 atoms): 407 to 656 s each on 60 vCPUs (AMD EPYC, Intel Xeon).", "r²SCAN+rVV10 single point of a slab in our DFT code, 3 runs (72 to 108 atoms): 107 to 217 s each on 16 vCPUs (AMD EPYC)."]}